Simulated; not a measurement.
{"material": "Fm-3m SrTe(100) on P6₃mc MgTe(10-10)", "family": "junctions of semiconductors and insulators", "design": {"substrate": "MgTe", "film": "SrTe", "fit": 1}, "method": "One abrupt interface between two stoichiometric slabs in vacuum, at 0 K, with the film strained to the substrate. Indices are on the axes of each space group's standard setting. Each crystal was relaxed beforehand in r²SCAN+rVV10 in VASP. The learned potential PET-MAD ranked its faces and endings, and with D3 chose the arrangement, and but for magnetic metals and some other magnets set the film's thinning and inner displacements and each slab's far face, which DFT holds as they are. r²SCAN+rVV10 in our DFT code (PAW, 480 eV, dipole correction) relaxed up to 6 Å on each side of the interface, and the same atoms of each slab alone, for up to three pairs of endings. The values are those of the pair with the highest work of separation less the cost of its two cuts, which is the potential's less what the bare slabs gain in DFT. Band edges are those of the unstrained bulk crystals in HSE06, plus any spin–orbit shift from r²SCAN in VASP, lined up by the atoms' potentials in each slab's middle, and followed to the interface along any field there.", "check_against_measurements": {"summary": "The valence offsets were compared with published measurements on 103 pairs, whatever face was measured, and the conduction offsets on 40, many of them derived from measured gaps. They were 0.91 and 0.93 eV off (root mean square). Half of the valence offsets were within 0.38 eV, but 19 missed by over 1 eV, and the worst by 3.9 eV. Sorted afterwards, those with a face that is said to be made neutral by a partly filled plane, or with a warning of a field, did no better than predicting no change, and those with a gap of over 6 eV were about 1.2 eV off. The work and the dipole are unchecked. About a fifth of the library was added after this comparison: most of its magnets, ordered alloys and semimetals, every crystal of over 24 atoms, and those with Pr, Nd or a noble gas.", "properties": {"valence offset": {"bar": "missed, with a mean error in a change of 0.92 eV, against a bar of 0.35 and 1.76 for predicting no change", "least_change_taken_as_resolved": "0.95 eV"}, "conduction offset": {"bar": "missed, with a mean error in a change of 0.70 eV, against a bar of 0.35 and 1.42 for predicting no change", "least_change_taken_as_resolved": "0.95 eV"}}}, "known_limit": "Our DFT code often warns that a k-mesh, which is shifted off Γ, lacks the crystal's symmetry. For 107 bulk crystals with that warning, the HSE06 gaps were within 0.1 eV of VASP's. Its effect on the slabs is untested.", "warnings": ["Nothing tests how far the two crystals would react in time, or whether this interface could be grown. Other faces, endings or oxygen contents can give very different values."], "substrate": {"formula": "MgTe", "space_group": "P6_3mc", "lattice_lengths_A": [4.554, 4.554, 7.436], "face": "(10-10)", "cells_in_the_ending": 1, "outer_planes_before_relaxing": "MgTe, MgTe at 1.3 Å", "on_the_relaxed_bare_face": "each element's outermost atom lies at a depth of 0.0 Å for Te and 0.9 Å for Mg", "hse06_gap_eV": 3.11, "r2scan_rvv10_gap_without_spin_orbit_coupling_eV": 3.15, "spin_orbit_coupling_included": true, "bare_ionisation_energy_eV": 6.28, "bare_electron_affinity_eV": 3.17}, "film": {"formula": "SrTe", "space_group": "Fm-3m", "lattice_lengths_A": [6.679, 6.679, 6.679], "face": "(100)", "cells_in_the_ending": 1, "outer_planes_before_relaxing": "SrTe, SrTe at 3.3 Å", "on_the_relaxed_bare_face": "each element's outermost atom lies at a depth of 0.0 Å for Te and 0.1 Å for Sr", "note": "The lattice lengths are the unstrained crystal's, and the bare levels the strained film's.", "hse06_gap_eV": 2.2, "r2scan_rvv10_gap_without_spin_orbit_coupling_eV": 2.1, "spin_orbit_coupling_included": true, "bare_ionisation_energy_eV": 4.62, "bare_electron_affinity_eV": 2.42}, "fit": "3 cells of SrTe(100) on 2 of MgTe(10-10), with [011] along [1-210], in 67.7 Å² and 76 atoms; the film is strained by +5.0% and −3.6% in the plane and +0.0% along its normal", "values": {"valence_offset_eV": 0.26, "conduction_offset_eV": -0.65, "work_of_separation_J_per_m2": 0.43, "shortest_distance_across_A": 2.88, "interface_dipole_eV": -1.4, "alignment": "straddling (type I), with the lower conduction edge in SrTe and the higher valence edge in SrTe"}, "standard_errors": {}, "definitions": {"valence_offset_eV": "The film's valence edge less the substrate's.", "conduction_offset_eV": "The film's conduction edge less the substrate's.", "work_of_separation_J_per_m2": "The energy to part the interface into two relaxed slabs, with the film still strained.", "shortest_distance_across_A": "The shortest distance between an atom of the substrate and one of the film.", "interface_dipole_eV": "How far joining raises the film's levels against the substrate's, from where a common vacuum level puts them."}, "search": ["the learned potential PET-MAD, with D3's dispersion, relaxed 32 placings, and has a work of separation of 0.42 J/m² for this one", "MgTe ends, before relaxing and in one cell of its face, in MgTe, MgTe at 1.3 Å", "SrTe ends, before relaxing and in one cell of its face, in SrTe, SrTe at 3.3 Å"], "other_endings": [], "bonding": "shortest distance across 2.88 Å (Te–Mg, the film's atom first); contacts within 1.17 times their covalent radii and 0.7 Å of both atoms' shortest: Te–Mg 3.0 per nm² at 2.88–2.92 Å, Sr–Te 3.0 per nm² at 3.35–3.41 Å", "structure": {"cell_A": [[4.554, 0.0, 0.0], [0.0, 14.872, 0.0], [0.0, 0.0, 50.4]], "symbols": "Mg Te Mg Te Mg Te Mg Te Mg Te Mg Te Mg Te Mg Te Mg Te Mg Te Mg Te Mg Te Mg Te Mg Te Mg Te Mg Te Mg Te Mg Te Mg Te Mg Te Sr Te Sr Te Sr Te Sr Te Sr Te Sr Te Sr Te Sr Te Sr Te Sr Te Sr Te Sr Te Sr Te Sr Te Sr Te Sr Te Sr Te Sr Te", "substrate_atoms": 40, "positions_from_the_learned_potential_A": [[0.0, 14.38, 7.64], [4.55, 4.42, 6.78], [2.28, 3.75, 8.2], [2.28, 0.88, 8.33], [2.28, 14.86, 10.99], [2.28, 4.64, 10.9], [0.0, 3.74, 12.25], [0.0, 0.95, 12.25], [4.55, 0.02, 14.88], [4.55, 4.66, 14.88], [2.28, 3.74, 16.19], [2.28, 0.95, 16.19], [2.28, 0.02, 18.82], [2.28, 4.66, 18.82], [4.55, 3.62, 20.05], [0.02, 0.85, 20.15], [0.13, 0.18, 22.88], [4.41, 4.71, 22.58], [2.1, 4.1, 24.0], [2.43, 1.35, 23.9], [0.0, 6.94, 7.64], [4.55, 11.86, 6.78], [2.28, 11.19, 8.2], [2.28, 8.32, 8.33], [2.28, 7.42, 10.99], [2.28, 12.07, 10.9], [0.0, 11.17, 12.25], [0.0, 8.38, 12.25], [4.55, 7.46, 14.88], [4.55, 12.1, 14.88], [2.28, 11.17, 16.19], [2.28, 8.38, 16.19], [2.28, 7.46, 18.82], [2.28, 12.1, 18.82], [4.53, 11.35, 20.28], [0.01, 8.57, 19.94], [0.07, 7.42, 22.4], [4.3, 12.14, 23.12], [1.96, 10.74, 24.15], [2.36, 8.07, 23.8], [1.54, 14.8, 43.5], [3.81, 2.41, 43.62], [3.81, 2.41, 40.29], [1.53, 14.8, 40.25], [1.53, 14.8, 36.95], [3.81, 2.41, 36.95], [3.81, 2.41, 33.61], [1.53, 14.8, 33.61], [1.52, 14.8, 30.38], [3.81, 2.44, 30.27], [3.78, 2.16, 26.93], [1.47, 14.69, 27.22], [1.54, 9.85, 43.5], [3.81, 12.33, 43.62], [3.81, 12.33, 40.29], [1.53, 9.85, 40.25], [1.53, 9.84, 36.95], [3.81, 12.32, 36.95], [3.81, 12.32, 33.61], [1.53, 9.84, 33.61], [1.54, 9.86, 30.29], [3.8, 12.29, 30.39], [3.8, 12.45, 27.15], [1.53, 10.06, 26.96], [1.54, 4.89, 43.5], [3.81, 7.37, 43.62], [3.81, 7.37, 40.29], [1.53, 4.89, 40.25], [1.53, 4.89, 36.95], [3.81, 7.37, 36.95], [3.81, 7.37, 33.61], [1.53, 4.89, 33.61], [1.55, 4.87, 30.2], [3.82, 7.36, 30.13], [3.85, 7.41, 26.73], [1.6, 4.81, 26.75]], "relaxed_positions_A": [[0.0, 14.38, 7.64], [4.55, 4.42, 6.78], [2.28, 3.75, 8.2], [2.28, 0.88, 8.33], [2.28, 14.86, 10.99], [2.28, 4.64, 10.9], [0.0, 3.74, 12.25], [0.0, 0.95, 12.25], [4.55, 0.02, 14.88], [4.55, 4.66, 14.88], [2.28, 3.74, 16.19], [2.28, 0.95, 16.19], [2.28, 0.02, 18.82], [2.28, 4.66, 18.82], [4.55, 3.62, 20.05], [0.02, 0.85, 20.15], [0.13, 0.18, 22.88], [4.41, 4.71, 22.58], [2.1, 4.1, 24.0], [2.43, 1.35, 23.9], [0.0, 6.94, 7.64], [4.55, 11.86, 6.78], [2.28, 11.19, 8.2], [2.28, 8.32, 8.33], [2.28, 7.42, 10.99], [2.28, 12.07, 10.9], [0.0, 11.17, 12.25], [0.0, 8.38, 12.25], [4.55, 7.46, 14.88], [4.55, 12.1, 14.88], [2.28, 11.17, 16.19], [2.28, 8.38, 16.19], [2.28, 7.46, 18.82], [2.28, 12.1, 18.82], [4.53, 11.35, 20.28], [0.01, 8.57, 19.94], [0.07, 7.42, 22.4], [4.3, 12.14, 23.12], [1.96, 10.74, 24.15], [2.36, 8.07, 23.8], [1.54, 14.8, 43.5], [3.81, 2.41, 43.62], [3.81, 2.41, 40.29], [1.53, 14.8, 40.25], [1.53, 14.8, 36.95], [3.81, 2.41, 36.95], [3.81, 2.41, 33.61], [1.53, 14.8, 33.61], [1.52, 14.8, 30.38], [3.81, 2.44, 30.27], [3.78, 2.16, 26.93], [1.47, 14.69, 27.22], [1.54, 9.85, 43.5], [3.81, 12.33, 43.62], [3.81, 12.33, 40.29], [1.53, 9.85, 40.25], [1.53, 9.84, 36.95], [3.81, 12.32, 36.95], [3.81, 12.32, 33.61], [1.53, 9.84, 33.61], [1.54, 9.86, 30.29], [3.8, 12.29, 30.39], [3.8, 12.45, 27.15], [1.53, 10.06, 26.96], [1.54, 4.89, 43.5], [3.81, 7.37, 43.62], [3.81, 7.37, 40.29], [1.53, 4.89, 40.25], [1.53, 4.89, 36.95], [3.81, 7.37, 36.95], [3.81, 7.37, 33.61], [1.53, 4.89, 33.61], [1.55, 4.87, 30.2], [3.82, 7.36, 30.13], [3.85, 7.41, 26.73], [1.6, 4.81, 26.75]], "largest_force_eV_per_A": 0.043}, "run_times": ["structure search with the learned potential PET-MAD and D3 (76 atoms): 86 s on 16 vCPUs (Intel Xeon).", "r²SCAN+rVV10 potentials and edges of a bulk crystal in our DFT code, 2 runs (2 to 4 atoms): 7 to 13 s each on 16 vCPUs (AMD EPYC).", "HSE06 band edges of a bulk crystal in our DFT code, 2 runs (2 to 4 atoms): 7 to 11 s each on 16 vCPUs (AMD EPYC).", "r²SCAN+rVV10 relaxation of a slab in our DFT code, 3 runs (36 to 76 atoms): 24 to 82 s each on 16 vCPUs (AMD EPYC, Intel Xeon).", "r²SCAN+rVV10 single point of a slab in our DFT code, 3 runs (36 to 76 atoms): 19 to 133 s each on 16 vCPUs (AMD EPYC, Intel Xeon)."]}